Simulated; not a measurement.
{"series": "Clusters of 4 atoms on Ti(0001)", "what_changes": "the metal", "about": "These values are gathered from the members' own records, and the series may have further members that aren't given here. A pair of members is compared in the methods that have both. The methods disagree on it if two put it in opposite orders, each by more than any stated margin, and it's otherwise too close to tell if one is within that margin. Signs are counted likewise. A percentage is null where the mean size is within the margin. Agreement between methods doesn't show that they're right.", "quantities": [{"quantity": "heaped less flat, for the whole cluster (positive if flat is lower), in eV", "methods_and_checks": ["Slab DFT in our DFT code, on the lowest flat and heaped clusters that a search with learned potentials and DFT found. Each semilocal method relaxed those, and any hybrid's or VASP's values are single points. A positive binding is a gain. One that breaks or much stretches a bond of the slab counts as reacted, and is used only where no other was found, or where most clusters react. A cluster is heaped if an atom sits on top of others, or stands over 1.2 Å above one and clearly further from the slab, so an upright one counts. Any other is called flat, and can be tilted, puckered or even three-dimensional. Either may be a saddle. This method missed our own marks against measurements. In r²SCAN+rVV10, dimers' binding on metals had a median error of 47% (0.09 eV; always guessing the measured median gives 34%), too strong in 6 of 14, with the right sign in 10 of 11 changes over 0.1 eV. Lone atoms' binding, nearly all on metals, had a median error of 26% (0.53 eV; always guessing the measured median gives 15%), too strong in 21 of 26, with the right sign in 48 of 62 changes over 0.1 eV. Whether the flat cluster of six is the lower gave the observed wetting in 50 of 59 pairs, and wrongly said 'wets' in 9 and 'does not wet' in 0, while guessing that metals alone are wetted gets 50. No nitride, silica or passivated face was among these. The search can miss a form's lowest cluster, and the slab, its mesh or a sheet's cell can be too small. A search of twice the effort from another seed, on 25 random pairs whose surface mostly stays intact, ended over 0.1 eV lower for 8 of 129 structures and as much higher for 1 (by at most 1.2 eV, or 11% of that one's binding against free atoms). It found 6 forms that the first hadn't, and missed 3. With a denser mesh (and a metal one layer thicker) or a wider sheet, the binding per atom of 12 clusters of four against free atoms moved by at most 0.09 eV (2%). Heaped less flat moved by at most 0.11 eV (10% of its mean size), but for one case whose new search missed the lowest heap, by 2.0 eV."], "members": [{"member": "Ag", "note": "Its own record lists doubts.", "PBEsol": 1.35, "r²SCAN+rVV10": 1.12, "RPBE": 1.01}, {"member": "Au", "note": "Its own record lists doubts.", "PBEsol": 1.8, "r²SCAN+rVV10": 1.52, "RPBE": 1.71}, {"member": "Co", "note": "Its own record lists doubts.", "PBEsol": 2.67, "r²SCAN+rVV10": 1.58, "RPBE": 2.22}, {"member": "Cu", "note": "Its own record lists doubts.", "PBEsol": 1.42, "r²SCAN+rVV10": 1.22, "RPBE": 1.17}, {"member": "Fe", "note": "Its own record lists doubts.", "PBEsol": 1.94, "r²SCAN+rVV10": 1.42, "RPBE": 1.56}, {"member": "Mg", "note": "Its own record lists doubts.", "PBEsol": 1.43, "r²SCAN+rVV10": 1.29, "RPBE": 1.04}, {"member": "Mn", "note": "A reacted structure lies 0.5 eV lower in PBEsol. In r²SCAN+rVV10 its lone adatom is another, from a wider search. Its own record lists doubts.", "PBEsol": 1.33, "r²SCAN+rVV10": 1.22, "RPBE": 1.16}, {"member": "Mo", "note": "Its own record lists doubts.", "PBEsol": 1.38, "r²SCAN+rVV10": 1.48, "RPBE": 1.31}, {"member": "Nb", "note": "Its own record lists doubts.", "PBEsol": 1.44, "r²SCAN+rVV10": 1.5, "RPBE": 1.38}, {"member": "Ni", "note": "Its own record lists doubts.", "PBEsol": 2.45, "r²SCAN+rVV10": 2.04}, {"member": "Re", "note": "Its own record lists doubts.", "PBEsol": 2.11, "r²SCAN+rVV10": 2.1, "RPBE": 2.01}, {"member": "Sb", "note": "Its own record lists doubts.", "PBEsol": 4.69, "RPBE": 4.09}, {"member": "Sn", "note": "Its own record lists doubts.", "PBEsol": 0.76, "r²SCAN+rVV10": 0.52, "RPBE": 0.57}, {"member": "Ta", "note": "In r²SCAN+rVV10 its lone adatom is another, from a wider search. Its own record lists doubts.", "PBEsol": 1.85, "r²SCAN+rVV10": 1.97, "RPBE": 1.75}, {"member": "Ti", "note": "Its own record lists doubts.", "PBEsol": 2.31, "RPBE": 1.92}, {"member": "W", "note": "Its own record lists doubts.", "PBEsol": 1.72, "r²SCAN+rVV10": 1.57, "RPBE": 1.51}, {"member": "Zn", "note": "Its own record lists doubts.", "PBEsol": 1.05, "RPBE": 0.87}], "agreement": {"margin": 0.05, "RPBE against PBEsol": {"on_each_member's_sign": {"agree": 16, "disagree": 0}, "on_each_pair's_order": {"agree": 104, "disagree": 4, "too_close_to_tell": 12}, "mean_difference": -0.248, "mean_absolute_difference_as_percent_of_the_mean_size": 13.6, "mean_absolute_difference_in_changes_between_members_as_percent_of_their_mean_size": 20.9}, "r²SCAN+rVV10 against PBEsol": {"on_each_member's_sign": {"agree": 14, "disagree": 0}, "on_each_pair's_order": {"agree": 67, "disagree": 9, "too_close_to_tell": 15}, "mean_difference": -0.221, "mean_absolute_difference_as_percent_of_the_mean_size": 15.5, "mean_absolute_difference_in_changes_between_members_as_percent_of_their_mean_size": 57.6}}}, {"quantity": "binding per atom, against lone adatoms, in eV", "methods_and_checks": ["Slab DFT in our DFT code, on the lowest flat and heaped clusters that a search with learned potentials and DFT found. Each semilocal method relaxed those, and any hybrid's or VASP's values are single points. A positive binding is a gain. One that breaks or much stretches a bond of the slab counts as reacted, and is used only where no other was found, or where most clusters react. A cluster is heaped if an atom sits on top of others, or stands over 1.2 Å above one and clearly further from the slab, so an upright one counts. Any other is called flat, and can be tilted, puckered or even three-dimensional. Either may be a saddle. This method missed our own marks against measurements. In r²SCAN+rVV10, dimers' binding on metals had a median error of 47% (0.09 eV; always guessing the measured median gives 34%), too strong in 6 of 14, with the right sign in 10 of 11 changes over 0.1 eV. Lone atoms' binding, nearly all on metals, had a median error of 26% (0.53 eV; always guessing the measured median gives 15%), too strong in 21 of 26, with the right sign in 48 of 62 changes over 0.1 eV. Whether the flat cluster of six is the lower gave the observed wetting in 50 of 59 pairs, and wrongly said 'wets' in 9 and 'does not wet' in 0, while guessing that metals alone are wetted gets 50. No nitride, silica or passivated face was among these. The search can miss a form's lowest cluster, and the slab, its mesh or a sheet's cell can be too small. A search of twice the effort from another seed, on 25 random pairs whose surface mostly stays intact, ended over 0.1 eV lower for 8 of 129 structures and as much higher for 1 (by at most 1.2 eV, or 11% of that one's binding against free atoms). It found 6 forms that the first hadn't, and missed 3. With a denser mesh (and a metal one layer thicker) or a wider sheet, the binding per atom of 12 clusters of four against free atoms moved by at most 0.09 eV (2%). Heaped less flat moved by at most 0.11 eV (10% of its mean size), but for one case whose new search missed the lowest heap, by 2.0 eV."], "members": [{"member": "Ag", "note": "Its own record lists doubts.", "PBEsol": 0.08, "r²SCAN+rVV10": 0.19, "RPBE": 0.04}, {"member": "Al", "note": "Its own record lists doubts.", "PBEsol": 0.24, "r²SCAN+rVV10": 0.34, "RPBE": 0.21}, {"member": "Au", "note": "Its own record lists doubts.", "PBEsol": -0.02, "r²SCAN+rVV10": 0.11, "RPBE": 0.01}, {"member": "Bi", "note": "Its own record lists doubts.", "PBEsol": 0.05, "r²SCAN+rVV10": 0.02, "RPBE": 0.0}, {"member": "Co", "note": "Its own record lists doubts.", "PBEsol": 0.05, "r²SCAN+rVV10": 0.32, "RPBE": 0.07}, {"member": "Cu", "note": "Its own record lists doubts.", "PBEsol": 0.2, "r²SCAN+rVV10": 0.33, "RPBE": 0.17}, {"member": "Fe", "note": "Its own record lists doubts.", "PBEsol": 0.04, "r²SCAN+rVV10": 0.36, "RPBE": 0.16}, {"member": "Ir", "note": "Its own record lists doubts.", "PBEsol": -0.07, "r²SCAN+rVV10": 0.18, "RPBE": -0.1}, {"member": "Mg", "note": "Its own record lists doubts.", "PBEsol": 0.0, "r²SCAN+rVV10": -0.08, "RPBE": -0.01}, {"member": "Mn", "note": "A reacted structure lies 0.5 eV lower in PBEsol. In r²SCAN+rVV10 its lone adatom is another, from a wider search. Its own record lists doubts.", "PBEsol": 0.26, "r²SCAN+rVV10": 0.12, "RPBE": 0.16}, {"member": "Mo", "note": "Its own record lists doubts.", "PBEsol": 0.58, "r²SCAN+rVV10": 0.76, "RPBE": 0.63}, {"member": "Nb", "note": "Its own record lists doubts.", "PBEsol": 0.87, "r²SCAN+rVV10": 0.69, "RPBE": 0.78}, {"member": "Ni", "note": "Its own record lists doubts.", "PBEsol": 0.15, "r²SCAN+rVV10": 0.32, "RPBE": 0.15}, {"member": "Pd", "note": "Its own record lists doubts.", "PBEsol": 0.03, "r²SCAN+rVV10": 0.23, "RPBE": 0.04}, {"member": "Pt", "note": "Its own record lists doubts.", "PBEsol": -0.06, "r²SCAN+rVV10": 0.17, "RPBE": -0.1}, {"member": "Re", "note": "Its own record lists doubts.", "PBEsol": 0.32, "r²SCAN+rVV10": 0.55, "RPBE": 0.31}, {"member": "Rh", "note": "Its own record lists doubts.", "PBEsol": -0.04, "r²SCAN+rVV10": 0.25, "RPBE": -0.03}, {"member": "Ru", "note": "Its own record lists doubts.", "PBEsol": -0.07, "r²SCAN+rVV10": 0.18, "RPBE": -0.05}, {"member": "Sb", "note": "Its own record lists doubts.", "PBEsol": -0.04, "RPBE": -0.1}, {"member": "Sn", "note": "Its own record lists doubts.", "PBEsol": 0.14, "r²SCAN+rVV10": 0.11, "RPBE": 0.01}, {"member": "Ta", "note": "In r²SCAN+rVV10 its lone adatom is another, from a wider search. Its own record lists doubts.", "PBEsol": 1.08, "r²SCAN+rVV10": 1.08, "RPBE": 1.02}, {"member": "Ti", "note": "Its own record lists doubts.", "PBEsol": 0.37, "r²SCAN+rVV10": 0.11, "RPBE": 0.3}, {"member": "W", "note": "Its own record lists doubts.", "PBEsol": 0.9, "r²SCAN+rVV10": 1.1, "RPBE": 0.9}, {"member": "Zn", "note": "Its own record lists doubts.", "PBEsol": 0.08, "r²SCAN+rVV10": 0.16, "RPBE": 0.04}], "agreement": {"margin": 0.04, "RPBE against PBEsol": {"on_each_member's_sign": {"agree": 14, "disagree": 0, "too_close_to_tell": 10}, "on_each_pair's_order": {"agree": 216, "disagree": 2, "too_close_to_tell": 58}, "mean_difference": -0.0221, "mean_absolute_difference_as_percent_of_the_mean_size": 18.3, "mean_absolute_difference_in_changes_between_members_as_percent_of_their_mean_size": 17.7}, "r²SCAN+rVV10 against PBEsol": {"on_each_member's_sign": {"agree": 14, "disagree": 3, "too_close_to_tell": 6}, "on_each_pair's_order": {"agree": 154, "disagree": 46, "too_close_to_tell": 53}, "mean_difference": 0.105, "mean_absolute_difference_as_percent_of_the_mean_size": 67.7, "mean_absolute_difference_in_changes_between_members_as_percent_of_their_mean_size": 53.6}}}, {"quantity": "energy per atom over the bulk metal, in eV", "methods_and_checks": ["Slab DFT in our DFT code, on the lowest flat and heaped clusters that a search with learned potentials and DFT found. Each semilocal method relaxed those, and any hybrid's or VASP's values are single points. A positive binding is a gain. One that breaks or much stretches a bond of the slab counts as reacted, and is used only where no other was found, or where most clusters react. A cluster is heaped if an atom sits on top of others, or stands over 1.2 Å above one and clearly further from the slab, so an upright one counts. Any other is called flat, and can be tilted, puckered or even three-dimensional. Either may be a saddle. This method missed our own marks against measurements. In r²SCAN+rVV10, dimers' binding on metals had a median error of 47% (0.09 eV; always guessing the measured median gives 34%), too strong in 6 of 14, with the right sign in 10 of 11 changes over 0.1 eV. Lone atoms' binding, nearly all on metals, had a median error of 26% (0.53 eV; always guessing the measured median gives 15%), too strong in 21 of 26, with the right sign in 48 of 62 changes over 0.1 eV. Whether the flat cluster of six is the lower gave the observed wetting in 50 of 59 pairs, and wrongly said 'wets' in 9 and 'does not wet' in 0, while guessing that metals alone are wetted gets 50. No nitride, silica or passivated face was among these. The search can miss a form's lowest cluster, and the slab, its mesh or a sheet's cell can be too small. A search of twice the effort from another seed, on 25 random pairs whose surface mostly stays intact, ended over 0.1 eV lower for 8 of 129 structures and as much higher for 1 (by at most 1.2 eV, or 11% of that one's binding against free atoms). It found 6 forms that the first hadn't, and missed 3. With a denser mesh (and a metal one layer thicker) or a wider sheet, the binding per atom of 12 clusters of four against free atoms moved by at most 0.09 eV (2%). Heaped less flat moved by at most 0.11 eV (10% of its mean size), but for one case whose new search missed the lowest heap, by 2.0 eV."], "members": [{"member": "Ag", "note": "Its own record lists doubts.", "PBEsol": -0.28, "r²SCAN+rVV10": -0.03, "RPBE": -0.43}, {"member": "Al", "note": "Its own record lists doubts.", "PBEsol": -0.36, "r²SCAN+rVV10": -0.26, "RPBE": -0.31}, {"member": "Au", "note": "Its own record lists doubts.", "PBEsol": -0.94, "r²SCAN+rVV10": -0.72, "RPBE": -1.2}, {"member": "Co", "note": "Its own record lists doubts.", "PBEsol": -0.01, "r²SCAN+rVV10": 0.42, "RPBE": -0.04}, {"member": "Cu", "note": "Its own record lists doubts.", "PBEsol": -0.01, "r²SCAN+rVV10": 0.19, "RPBE": -0.17}, {"member": "Fe", "note": "Its own record lists doubts.", "PBEsol": 0.35, "r²SCAN+rVV10": 0.62, "RPBE": 0.26}, {"member": "Ir", "note": "Its own record lists doubts.", "PBEsol": -0.8, "r²SCAN+rVV10": -0.64, "RPBE": -1.03}, {"member": "Mg", "note": "Its own record lists doubts.", "PBEsol": -0.45, "r²SCAN+rVV10": -0.24, "RPBE": -0.29}, {"member": "Mo", "note": "Its own record lists doubts.", "PBEsol": 0.94, "r²SCAN+rVV10": 1.17, "RPBE": 0.83}, {"member": "Nb", "note": "Its own record lists doubts.", "PBEsol": 0.72, "r²SCAN+rVV10": 0.88, "RPBE": 0.65}, {"member": "Ni", "note": "Its own record lists doubts.", "PBEsol": -0.29, "r²SCAN+rVV10": 0.05, "RPBE": -0.4}, {"member": "Pd", "note": "Its own record lists doubts.", "PBEsol": -1.02, "r²SCAN+rVV10": -0.78, "RPBE": -1.18}, {"member": "Pt", "note": "Its own record lists doubts.", "PBEsol": -1.44, "r²SCAN+rVV10": -1.26, "RPBE": -1.64}, {"member": "Re", "note": "Its own record lists doubts.", "PBEsol": 1.0, "r²SCAN+rVV10": 1.2, "RPBE": 0.85}, {"member": "Rh", "note": "Its own record lists doubts.", "PBEsol": -0.94, "r²SCAN+rVV10": -0.77, "RPBE": -1.14}, {"member": "Ru", "note": "Its own record lists doubts.", "PBEsol": -0.13, "r²SCAN+rVV10": 0.04, "RPBE": -0.34}, {"member": "Ta", "note": "In r²SCAN+rVV10 its lone adatom is another, from a wider search. Its own record lists doubts.", "PBEsol": 0.99, "r²SCAN+rVV10": 1.23, "RPBE": 0.93}, {"member": "Ti", "note": "Its own record lists doubts.", "PBEsol": 0.37, "r²SCAN+rVV10": 0.57, "RPBE": 0.41}, {"member": "W", "note": "Its own record lists doubts.", "PBEsol": 1.44, "r²SCAN+rVV10": 1.77, "RPBE": 1.35}, {"member": "Zn", "note": "Its own record lists doubts.", "PBEsol": -0.37, "r²SCAN+rVV10": -0.19, "RPBE": -0.49}], "agreement": {"margin": 0.04, "r²SCAN+rVV10 against PBEsol": {"on_each_member's_sign": {"agree": 15, "disagree": 1, "too_close_to_tell": 4}, "on_each_pair's_order": {"agree": 180, "disagree": 0, "too_close_to_tell": 10}, "mean_difference": 0.224, "mean_absolute_difference_as_percent_of_the_mean_size": 34.9, "mean_absolute_difference_in_changes_between_members_as_percent_of_their_mean_size": 8.7}, "RPBE against PBEsol": {"on_each_member's_sign": {"agree": 18, "disagree": 0, "too_close_to_tell": 2}, "on_each_pair's_order": {"agree": 173, "disagree": 6, "too_close_to_tell": 11}, "mean_difference": -0.107, "mean_absolute_difference_as_percent_of_the_mean_size": 20.6, "mean_absolute_difference_in_changes_between_members_as_percent_of_their_mean_size": 12.6}}}]}